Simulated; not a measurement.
{"reaction": "MoO2(acac)2 + H2 → MoH(O)(acac)2(OH)", "what": "Addition in the gas: the H–H bond of H2 adds across Mo=O, with H going to Mo.", "abbreviations": {"acac": "acetylacetonate, C5H7O2"}, "about": "One reaction of two uncharged molecules in the gas. The first is a precursor for atomic layer or chemical vapour deposition, a fragment of one or the product of its earlier exchanges, and the other a co-reactant, etchant, by-product or radical that it may meet. Such reactions run where doses overlap, and are only analogues of those on a surface. The reaction was listed by rule, so the same pair may react faster in another way, and its molecules may never have been made. Each is taken as a monomer, though some, such as BH3 and many of Al's, dimerise. Formulas show which atoms are joined, and no multiple bonds.", "method": {"program": "PySCF 2.15.1, in Gaussian basis sets with density fitting. Elements beyond Kr have scalar-relativistic core potentials, and lighter ones no relativity.", "search": "The learned potential OrbMol-v2 searched each molecule's shapes, conformers and spins. It sought the path from random guesses with the bonds half made, and by drawing the free molecules together, and followed each saddle down on both sides. Isomers of one complex are taken to interconvert freely.", "structures": "The lowest few forms of each molecule and the lowest path's saddles were relaxed in ωB97X-D3(BJ), in def2-TZVP with def2-SVP on C and H. So were that path's intermediates, and the reactants' complex and the deepest one where the potential binds them by over 34 kJ/mol, in one whole spin. That functional also gave the harmonic vibrations (by finite differences), the dipoles, the Mayer bond orders and the Hirshfeld charges, whose free atoms are spherical, spin-restricted Hartree–Fock ones.", "energies": "Single points on those structures in def2-TZVPD, with no counterpoise correction. ωB97M-V is the main method, and each molecule has the spin that is lowest in it. Open shells are unrestricted, and so is a singlet saddle, pair's complex or molecule with a partly filled d shell, where ωB97X-D3(BJ) finds that lower. Those states were tested for stability only in that functional, from which the others start. The d⁰ molecules of Cr, Ru and Os were tested too, unless a doubt says otherwise, but are taken as open shells only where all four functionals prefer that by 8 kJ/mol or more, since exact exchange favours it. Other singlet molecules are restricted and untested. r²SCAN has no exact exchange, and usually puts barriers too low. Spin–orbit coupling is left out, but for the levels of free O, OH and halogen atoms, which are from separate first-order PBE0 runs in our DFT code.", "thermal_terms": "Ideal gases at 1 bar, of rigid rotors with unscaled harmonic vibrations, each in one conformer. The entropy of modes under about 100 cm⁻¹ is damped by Grimme's formula. All the methods share these terms.", "rates": "Transition-state theory from the free reactants over each saddle, with Eckart's tunnelling. That is in series with their meeting, as hard spheres 5 Å across, and with the products' parting, by detailed balance with such a meeting (or for a single product, with its falling apart at kT/h). They're forward rates, in the limit of high pressure, with any complex in a steady state. An error of 10 kJ/mol changes one eightfold at 300 °C. The shared entropies' error can be tenfold too, and isn't in the spread."}, "known_errors": ["Against measurements on small molecules, ωB97M-V missed three of our five marks. Its reaction enthalpies are off by 7 kJ/mol on average (8%) in 27 cases with no transition metal, which passed, and by 20 (24%) in 14 with one, which missed. Its 16 rates of abstraction are off threefold on average, which passed. Its 12 other rates are off twentyfold, and their changes between like cases by 106%, which missed. The worst are its only two of transition metals: Ti(NMe2)4 with NH3 is ten million times too slow, for no known reason, and Fe(CO)4 with H2, which changes spin, 20,000 times too fast. Its 20 activation energies are off by 7 kJ/mol (42%), which missed. In that order CCSD(T), which lacks that Ti case, is off by 6%, 16%, elevenfold, eightfold and 21%. Four more cases have no calculated rate. Nearly all the rates are of silanes and germanes, and none is of Mo, W, Ru, Rh or Ir, nor of an exchange between centres, a silylation, an addition to an oxo or a transfer of O.", "In 47 random cases with a rate, most of them small, a separate search from other random starts gave one over ten times higher in 1 (2%), by 300,000 times, and over ten times lower in 2.", "DFT refines only the potential's lowest saddle for a stage, unless that fails. "], "molecules": {"MoO2(acac)2": {"spin": "singlet", "charges_e": ["Mo +0.93"], "dipole_D": 7.13, "symmetry_number": 2}, "H2": {"spin": "singlet", "reacting_bonds": ["H–H 0.76 Å, order 1.00"], "dipole_D": 0.0, "symmetry_number": 2}, "MoH(O)(acac)2(OH)": {"spin": "singlet", "reacting_bonds": ["Mo–H 1.64 Å, order 0.95", "H–O 0.97 Å, order 0.94"], "charges_e": ["Mo +0.84"], "dipole_D": 5.21, "symmetry_number": 1}}, "the_parted_bond_in_the_product": "H–H 3.93 Å, order 0.00", "reaction_enthalpy_at_298_K_kJ_mol": {"ωB97M-V": 73.0, "PW6B95-D3(BJ)": 83.1, "PBE0-D3(BJ)": 76.9, "r²SCAN-D4": 87.2, "range": "14.2 kJ/mol, 18% of their mean size", "signs": "agree"}, "of_which_zero_point_kJ_mol": 26.8, "reaction_entropy_at_298_K_J_mol_K": -117.4, "ωB97M-V_reaction_free_energy_at_1_bar_kJ_mol": {"100 °C": 117.0, "200 °C": 129.2, "300 °C": 141.7, "400 °C": 154.2}, "paths": [{"whole_spin": "singlet", "tries": 160, "path": "The lowest found. A lower one may exist.", "stages": [{"saddle_between": "the reactants' complex and the product, by descents on the potential, whose saddle is like this one", "imaginary_mode_cm-1": "1656i", "enthalpy_over_the_free_reactants_at_298_K_kJ_mol": {"ωB97M-V": 214.8, "PW6B95-D3(BJ)": 211.7, "PBE0-D3(BJ)": 202.7, "r²SCAN-D4": 195.5, "range": "19.3 kJ/mol, 9% of their mean size", "signs": "agree"}, "of_which_zero_point_kJ_mol": 14.0, "entropy_at_298_K_J_mol_K": -127.4, "parting": ["H–H 1.00 Å, order 0.41"], "forming": ["Mo–H 1.88 Å, order 0.51", "H–O 1.28 Å, order 0.35"], "other_bonds_between_the_two": ["Mo–H 1.85 Å, order 0.23"], "charge_on_the_first_reactants_atoms_e": -0.04, "structure_Å": "Mo 0.00 0.00 0.00; C 1.71 -1.23 -3.85; H 0.97 -0.73 -4.50; H 2.08 -2.14 -4.34; H 2.55 -0.52 -3.71; C 1.09 -1.51 -2.51; O 0.63 -0.47 -1.92; C 1.01 -2.80 -2.00; H 1.42 -3.62 -2.58; C 0.27 -3.06 -0.82; C 0.05 -4.49 -0.38; H 0.47 -4.61 0.63; H -1.03 -4.67 -0.30; H 0.50 -5.22 -1.06; O -0.25 -2.17 -0.10; C 2.40 3.08 -1.85; H 1.68 3.12 -2.68; H 2.16 3.91 -1.17; H 3.42 3.21 -2.24; C 2.22 1.78 -1.12; O 1.06 1.64 -0.58; C 3.26 0.86 -1.04; H 4.21 1.11 -1.50; C 3.16 -0.34 -0.28; C 4.37 -1.23 -0.13; H 4.14 -2.20 -0.61; H 4.54 -1.43 0.94; H 5.28 -0.80 -0.58; O 2.11 -0.71 0.30; O -1.54 0.21 -0.58; O -0.14 -0.50 1.71; H -0.40 1.52 1.02; H -0.38 0.75 1.65"}]}], "rates": {"°C": [100, 200, 300, 400], "log10_rate_constant_cm3_per_molecule_and_s": {"ωB97M-V": [-42.0, -36.0, -32.0, -29.1], "PW6B95-D3(BJ)": [-41.6, -35.7, -31.7, -28.9], "PBE0-D3(BJ)": [-40.3, -34.7, -30.9, -28.2], "r²SCAN-D4": [-39.3, -33.9, -30.3, -27.7], "range": [2.7, 2.1, 1.7, 1.4]}, "ωB97M-V_log10_chance_per_collision": [-33.2, -27.3, -23.3, -20.5], "ωB97M-V_limited_at_300_°C_by": "a saddle", "ωB97M-V_tunnelling_factor_at_the_highest_saddle": [14.0, 3.8, 2.3, 1.8]}, "doubts": ["A single product has to lose its energy in collisions, so at a reactor's low pressure the rate can be far lower, or the product may fall apart in another way."], "run_times": ["search over shapes, conformers and spins, with the learned potential OrbMol-v2, 2 runs (31 to 33 atoms): 189 to 216 s each on 16 vCPUs (AMD EPYC).", "ωB97X-D3(BJ) relaxations and vibrations, and single points in four functionals, in PySCF, 2 runs (31 to 33 atoms): 3,719 to 5,897 s each on 32 vCPUs (AMD EPYC).", "search over shapes, conformers and spins, with the learned potential OrbMol-v2 (2 atoms): 12 s on 4 vCPUs (Intel Xeon).", "ωB97X-D3(BJ) relaxations and vibrations, and single points in four functionals, in PySCF (2 atoms): 8 s on 4 vCPUs (AMD EPYC).", "search for a reaction's path, with the learned potential OrbMol-v2, 2 runs (33 atoms): 940 to 1,377 s each on 16 vCPUs (AMD EPYC, Intel Xeon).", "ωB97X-D3(BJ) saddle search and vibrations, and single points in four functionals, in PySCF (33 atoms): 4,809 s on 32 vCPUs (AMD EPYC)."]}